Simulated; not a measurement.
{"property": "migration barrier, by several methods", "host": "ZrO2", "host_structure": "monoclinic", "defect": "vacancy of Zr", "charge": -4, "unpaired_electrons": 0, "definition": "One hop of an atom of Zr into the fully charged vacancy, over the shortest distance between two sites of that element (in r²SCAN's perfect crystal, 3.35 Å), counted from the lower of its two ends. It had one elastic band, and no other path or form was sought, so it needn't be the barrier to long-range diffusion. That charge needn't be the stable one.", "in_every_method": "The structures are r²SCAN's, in fixed supercells on the host's r²SCAN lattice, and the other methods' values are at those. A method shares the doubts of those that it builds on. There is no zero-point, thermal or spin–orbit term, and the two functionals have no added dispersion term. The supercells have no spin polarisation. A charged cell has a uniform background, and no correction, which would nearly cancel in a barrier.", "check_against_measurements": "The measured barriers were in cubic halides, LiH, MgO and SrTiO₃, and all but one were under 1 eV, so they say little of other oxides, nitrides or higher charges, whose errors may be several times as large.", "methods": [{"method": "r²SCAN", "program": "dft", "how": "Plane-wave PAW DFT at 520 eV, in 240 sites. The structures were relaxed with Γ alone, and the value is from single points with one mean-value k-point.", "known_error": "It missed 18 measured barriers of vacancies in simple salts and oxides by 0.10 eV on average (at worst 0.34 too low).", "barrier_eV": 2.04, "energies_of_the_band's_images_as_relaxed_eV": [0.0, 0.64, 1.46, 2.04, 1.03, 0.35, 0.0]}, {"method": "HSE06", "program": "dft", "how": "r²SCAN's value, plus the change from r²SCAN to HSE06 in self-consistent single points, in 96 sites at 520 eV with 2×2×2 k-points.", "known_error": "It missed 18 measured barriers of vacancies in simple salts and oxides by 0.12 eV on average (at worst 0.38 too low).", "barrier_eV": 2.12}, {"method": "RPA+ on r²SCAN's orbitals", "program": "dft", "how": "r²SCAN's value, plus the change from r²SCAN to exact exchange with random-phase correlation and a local short-range correction, evaluated once on r²SCAN's orbitals. That is for the whole cell of 96 sites at 500 eV, without the cores' correlation, at the one k-point (½, ½, 0).", "known_error": "It missed 18 measured barriers of vacancies in simple salts and oxides by 0.09 eV on average (at worst 0.33 too low). Another k-point moved its change by up to 0.24 eV in a test with a small gap, and by 0.03 or less in four others.", "barrier_eV": 2.1, "each_run_with_its_scf": ["25.8 minutes on 32 vCPUs, with 25 GiB", "25.8 minutes on 32 vCPUs, with 25 GiB"]}, {"method": "RPA+ on HSE06's orbitals", "program": "dft", "how": "HSE06's value, plus the change from HSE06 to exact exchange with random-phase correlation and a local short-range correction, evaluated once on HSE06's orbitals. That is for the whole cell of 96 sites at 500 eV, without the cores' correlation, at the one k-point (½, ½, 0).", "known_error": "It missed 18 measured barriers of vacancies in simple salts and oxides by 0.09 eV on average (at worst 0.34 too low). Other k-points moved its change by up to 0.05 eV in five hops in Si and Ge.", "barrier_eV": 2.13, "each_run_with_its_scf": ["36.3 minutes on 32 vCPUs, with 37 GiB", "34.4 minutes on 32 vCPUs, with 36 GiB"]}, {"method": "CCSD(T) embedded in RPA+", "program": "dft", "how": "The value in RPA+ on HSE06's orbitals, plus the change when coupled cluster with singles, doubles and perturbative triples replaces it for 56 electrons on and around 1 Zr and 6 O, in the same cell and at the same k-point. It keeps about 8 to 11 virtual natural orbitals for each occupied one, with an MP2 correction for more. The rest of the crystal stays in RPA+.", "known_error": "It missed 18 measured barriers of vacancies in simple salts and oxides by 0.09 eV on average (at worst 0.34 too low). A larger region or more virtual orbitals moved it by up to 0.03 eV in five simple closed-shell hops.", "barrier_eV": 2.15, "each_run_with_its_scf_and_rpa": ["68.3 minutes on 32 vCPUs, with 37 GiB", "68.3 minutes on 32 vCPUs, with 37 GiB"]}], "warnings_in_those_runs": {"correlation_precision": "With these settings, the correlated method runs partly below double precision."}, "structures": {"about": "r²SCAN's places in the smaller cell, in Å, of the atoms near the change, at the minimum and then at the saddle, where like atoms are paired by nearness. A star marks CCSD(T)'s region.", "unit_cell_ang": [[5.154, 0.0, 0.0], [0.0, 5.226, 0.0], [-0.872, 0.0, 5.259]], "supercell_ang": [[-1.744, 0.0, 10.518], [9.436, 0.0, 5.259], [-0.872, 10.451, 5.259]], "atoms": ["Zr* 0.00 0.00 0.00 → 1.23 -0.64 1.24", "O* 0.45 0.67 1.83 → 0.52 0.83 2.16", "O* 1.66 -1.02 -0.13 → 1.85 -0.96 -0.58", "O* 1.16 -2.13 2.78 → 1.24 -2.07 2.64", "O* 1.02 1.63 -0.78 → 0.99 1.70 -0.74", "O* -1.24 -1.56 1.11 → -0.90 -1.50 1.13", "O* -0.81 -1.49 -1.53 → -0.89 -1.58 -1.72", "O -1.84 1.16 0.89 → -1.89 1.30 1.05", "O -1.26 1.06 -1.74 → -1.44 1.17 -1.87", "O 4.11 -1.68 0.96 → 3.79 -1.62 1.02", "O 3.57 1.28 0.83 → 3.35 1.16 0.90", "Zr 2.79 -2.56 -0.51 → 2.87 -2.70 -0.66"]}, "run_times": ["r²SCAN relaxation of the crystal, in the DFT code (12 atoms): 27 s on 16 vCPUs (AMD EPYC).", "r²SCAN relaxation, in the DFT code, 4 runs (95 to 239 atoms): 21 to 51 s each on 16 vCPUs (AMD EPYC).", "r²SCAN elastic band, in the DFT code, 2 runs (95 to 239 atoms): 70 to 149 s each on 32 vCPUs (AMD EPYC).", "r²SCAN single point, in the DFT code, 4 runs (95 to 239 atoms): 26 to 72 s each on 16 vCPUs (AMD EPYC, Intel Xeon).", "HSE06 single point, in the DFT code, 2 runs (95 atoms): 154 to 202 s each on 16 vCPUs (AMD EPYC).", "RPA+ single point on r²SCAN's orbitals, in the DFT code, 2 runs (95 atoms): 1,551 s each on 32 vCPUs (AMD EPYC).", "RPA+ single point on HSE06's orbitals, in the DFT code, 2 runs (95 atoms): 2,062 to 2,181 s each on 32 vCPUs (AMD EPYC).", "CCSD(T) within RPA+ single point on HSE06's orbitals, in the DFT code, 2 runs (95 atoms): 4,097 to 4,099 s each on 32 vCPUs (AMD EPYC)."]}